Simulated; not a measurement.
{"series": "Adsorption of AlEt3 on rutile SnO₂(110)", "what_changes": "how the surface is ended", "about": "These values are gathered from the members' own records, and the series may have further members that aren't given here. A pair of members is compared in the methods that have both. The methods disagree on it if two put it in opposite orders, each by more than any stated margin, and it's otherwise too close to tell if one is within that margin. Signs are counted likewise. A percentage is null where the mean size is within the margin. Agreement between methods doesn't show that they're right.", "quantities": [{"quantity": "adsorption energy, in eV", "methods_and_checks": ["Plane-wave PAW DFT, with one adsorbate in a periodic slab's cell. A learned potential proposed the poses, r²SCAN+rVV10 relaxed the best, and the other functionals took its lowest structure, which they relaxed again on metals and left as it was elsewhere, so another form may be lower in them. Each value is for the lowest structure found in which the adsorbate stays whole, counted from the clean slab and the free adsorbate, and is negative for binding. A member that reacted in every start, or in effect in its lowest structure, is missing. Reactions weren't searched for and no barrier was calculated, so a member with no remark on a lower product may be only metastable too. Members can also differ in their cell, as each one's coverage shows, and unlike surfaces in their slab's thickness and in how fully they're ended."], "members": [{"member": "bare rutile SnO₂(110)", "note": "0.8 per nm²; Al bonded to the surface's O at 1.77 Å; counted from the monomer, though its vapour can be largely dimers; on a denser k-mesh than usual; this state may have a partly filled band, so its energy may depend more than usual on the coverage; the search also met a lower product of a reaction, at -4.64 eV in r²SCAN+rVV10; that product may have a partly filled band, so its energy may depend more than usual on the coverage; its class is unchecked against measurements; its own record has a doubt", "r²SCAN+rVV10": -2.46, "rev-vdW-DF2": -2.32, "RPBE-D3": -2.07}, {"member": "hydroxylated rutile SnO₂(110), with 4.7 terminal OH and 4.7 bridging OH per nm²", "note": "0.8 per nm²; Al bonded to the surface's O at 1.90 Å; counted from the monomer, though its vapour can be largely dimers; the search also met a lower product of a reaction, at -1.68 eV in r²SCAN+rVV10; that product may have a partly filled band, so its energy may depend more than usual on the coverage; its class is unchecked against measurements; its own record has a doubt", "r²SCAN+rVV10": -1.5, "rev-vdW-DF2": -1.29, "RPBE-D3": -1.25, "HSE06-D3": -1.52}], "agreement": {"margin": 0.05, "all methods": {"on_each_member's_sign": {"agree": 2, "disagree": 0}, "on_each_pair's_order": {"agree": 1, "disagree": 0}}, "rev-vdW-DF2 against r²SCAN+rVV10": {"on_each_member's_sign": {"agree": 2, "disagree": 0}, "on_each_pair's_order": {"agree": 1, "disagree": 0}, "mean_difference": 0.175, "mean_absolute_difference_as_percent_of_the_mean_size": 8.8, "mean_absolute_difference_in_changes_between_members_as_percent_of_their_mean_size": 7.3}, "RPBE-D3 against r²SCAN+rVV10": {"on_each_member's_sign": {"agree": 2, "disagree": 0}, "on_each_pair's_order": {"agree": 1, "disagree": 0}, "mean_difference": 0.32, "mean_absolute_difference_as_percent_of_the_mean_size": 16.2, "mean_absolute_difference_in_changes_between_members_as_percent_of_their_mean_size": 14.6}}}]}